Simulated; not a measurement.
{"reaction": "TaF5 + BH3 → TaHF4 + BH2F", "what": "Exchange of ligands in the gas: F on Ta changes places with H on the B of BH3.", "about": "One reaction of two uncharged molecules in the gas. The first is a precursor for atomic layer or chemical vapour deposition, a fragment of one or the product of its earlier exchanges, and the other a co-reactant, etchant, by-product or radical that it may meet. Such reactions run where doses overlap, and are only analogues of those on a surface. The reaction was listed by rule, so the same pair may react faster in another way, and its molecules may never have been made. Each is taken as a monomer, though some, such as BH3 and many of Al's, dimerise. Formulas show which atoms are joined, and no multiple bonds.", "method": {"program": "PySCF 2.15.1, in Gaussian basis sets with density fitting. Elements beyond Kr have scalar-relativistic core potentials, and lighter ones no relativity.", "search": "The learned potential OrbMol-v2 searched each molecule's shapes, conformers and spins. It sought the path from random guesses with the bonds half made, and by drawing the free molecules together, and followed each saddle down on both sides. Isomers of one complex are taken to interconvert freely.", "structures": "The lowest few forms of each molecule and the lowest path's saddles were relaxed in ωB97X-D3(BJ), in def2-TZVP with def2-SVP on C and H. So were that path's intermediates, and the reactants' complex and the deepest one where the potential binds them by over 34 kJ/mol, in one whole spin. That functional also gave the harmonic vibrations (by finite differences), the dipoles, the Mayer bond orders and the Hirshfeld charges, whose free atoms are spherical, spin-restricted Hartree–Fock ones.", "energies": "Single points on those structures in def2-TZVPD, with no counterpoise correction. ωB97M-V is the main method, and each molecule has the spin that is lowest in it. Open shells are unrestricted, and so is a singlet saddle, pair's complex or molecule with a partly filled d shell, where ωB97X-D3(BJ) finds that lower. Those states were tested for stability only in that functional, from which the others start. The d⁰ molecules of Cr, Ru and Os were tested too, unless a doubt says otherwise, but are taken as open shells only where all four functionals prefer that by 8 kJ/mol or more, since exact exchange favours it. Other singlet molecules are restricted and untested. r²SCAN has no exact exchange, and usually puts barriers too low. Spin–orbit coupling is left out, but for the levels of free O, OH and halogen atoms, which are from separate first-order PBE0 runs in our DFT code.", "CCSD(T)": "On restricted Hartree–Fock orbitals with a frozen core, in def2-TZVPP, plus MP2's change on going to def2-QZVPP. It isn't extrapolated to a complete basis. Transition metals' outer s and p shells, and the d shells of Ga to Br and In to I, are correlated in these valence bases with no counterpoise correction, which overbinds their saddles and complexes (by up to 26 kJ/mol, or 39%, in a few tests in MP2).", "thermal_terms": "Ideal gases at 1 bar, of rigid rotors with unscaled harmonic vibrations, each in one conformer. The entropy of modes under about 100 cm⁻¹ is damped by Grimme's formula. All the methods share these terms.", "rates": "Transition-state theory from the free reactants over each saddle, with Eckart's tunnelling. That is in series with their meeting, as hard spheres 5 Å across, and with the products' parting, by detailed balance with such a meeting (or for a single product, with its falling apart at kT/h). They're forward rates, in the limit of high pressure, with any complex in a steady state. An error of 10 kJ/mol changes one eightfold at 300 °C. The shared entropies' error can be tenfold too, and isn't in the spread."}, "known_errors": ["Against measurements on small molecules, ωB97M-V missed three of our five marks. Its reaction enthalpies are off by 7 kJ/mol on average (8%) in 27 cases with no transition metal, which passed, and by 20 (24%) in 14 with one, which missed. Its 16 rates of abstraction are off threefold on average, which passed. Its 12 other rates are off twentyfold, and their changes between like cases by 106%, which missed. The worst are its only two of transition metals: Ti(NMe2)4 with NH3 is ten million times too slow, for no known reason, and Fe(CO)4 with H2, which changes spin, 20,000 times too fast. Its 20 activation energies are off by 7 kJ/mol (42%), which missed. In that order CCSD(T), which lacks that Ti case, is off by 6%, 16%, elevenfold, eightfold and 21%. Four more cases have no calculated rate. Nearly all the rates are of silanes and germanes, and none is of Mo, W, Ru, Rh or Ir, nor of an exchange between centres, a silylation, an addition to an oxo or a transfer of O.", "In 47 random cases with a rate, most of them small, a separate search from other random starts gave one over ten times higher in 1 (2%), by 300,000 times, and over ten times lower in 2.", "DFT refines only the potential's lowest saddle for a stage, unless that fails. "], "molecules": {"TaF5": {"spin": "singlet", "reacting_bonds": ["Ta–F 1.85 Å, order 1.07"], "charges_e": ["Ta +1.04"], "dipole_D": 0.01, "symmetry_number": 6}, "BH3": {"spin": "singlet", "reacting_bonds": ["B–H 1.20 Å, order 0.98"], "charges_e": ["B +0.18"], "dipole_D": 0.0, "symmetry_number": 6}, "TaHF4": {"spin": "singlet", "reacting_bonds": ["Ta–H 1.75 Å, order 0.98"], "charges_e": ["Ta +0.94"], "dipole_D": 0.06, "symmetry_number": 2}, "BH2F": {"spin": "singlet", "reacting_bonds": ["B–F 1.32 Å, order 1.21"], "charges_e": ["B +0.26"], "dipole_D": 0.79, "symmetry_number": 2}}, "reaction_enthalpy_at_298_K_kJ_mol": {"ωB97M-V": 20.4, "PW6B95-D3(BJ)": 16.9, "PBE0-D3(BJ)": 18.8, "r²SCAN-D4": 29.2, "CCSD(T)": 24.5, "range": "12.3 kJ/mol, 56% of their mean size", "signs": "agree"}, "of_which_zero_point_kJ_mol": 4.2, "reaction_entropy_at_298_K_J_mol_K": 24.3, "ωB97M-V_reaction_free_energy_at_1_bar_kJ_mol": {"100 °C": 11.2, "200 °C": 8.8, "300 °C": 6.5, "400 °C": 4.2}, "paths": [{"whole_spin": "singlet", "tries": 64, "path": "The lowest found. A lower one may exist.", "stages": [{"no_barrier": "On the potential the free reactants can fall together into an intermediate with both the old and the new bonds with no barrier. ωB97X-D3(BJ) single points at 24 places on that approach, from +0 to -75 kJ/mol over those molecules in their lowest spins, show none over 4 kJ/mol, though one between two of them wouldn't show, and that functional and basis tend to bind more than ωB97M-V does."}, {"no_barrier": "On the potential the free products can fall together into an intermediate with both the old and the new bonds with no barrier. ωB97X-D3(BJ) single points at 21 places on that approach, from +0 to -96 kJ/mol over those molecules in their lowest spins, show none over 4 kJ/mol, though one between two of them wouldn't show, and that functional and basis tend to bind more than ωB97M-V does."}], "lowest_complexes_found": [{"what": "an intermediate with both the old and the new bonds", "enthalpy_over_the_free_reactants_at_298_K_kJ_mol": {"ωB97M-V": -56.6, "PW6B95-D3(BJ)": -63.0, "PBE0-D3(BJ)": -61.5, "r²SCAN-D4": -63.3, "range": "6.7 kJ/mol, 11% of their mean size", "signs": "agree"}, "entropy_at_298_K_J_mol_K": -140.7, "parting": ["Ta–F 2.05 Å, order 0.52", "B–H 1.31 Å, order 0.56"], "forming": ["Ta–H 1.97 Å, order 0.40", "B–F 1.56 Å, order 0.57"], "other_bonds_between_the_two": ["Ta–B 2.61 Å, order 0.20"], "charge_on_the_first_reactants_atoms_e": 0.11}]}], "rates": {"no_saddle": "The methods enter only by the reaction's free energy, so their agreement says nothing of the rate's error.", "°C": [100, 200, 300, 400], "log10_rate_constant_cm3_per_molecule_and_s": {"ωB97M-V": [-11.0, -10.3, -10.0, -9.7], "PW6B95-D3(BJ)": [-10.5, -10.0, -9.7, -9.5], "PBE0-D3(BJ)": [-10.7, -10.2, -9.8, -9.6], "r²SCAN-D4": [-12.2, -11.3, -10.7, -10.3], "CCSD(T)": [-11.5, -10.8, -10.3, -10.0], "range": [1.7, 1.3, 1.0, 0.8]}, "ωB97M-V_log10_chance_per_collision": [-1.7, -1.2, -0.8, -0.6], "ωB97M-V_limited_at_300_°C_by": "the products' parting, so this is only a ceiling, and the need to line up can make the real rate far lower"}, "run_times": ["search over shapes, conformers and spins, with the learned potential OrbMol-v2, 4 runs (4 to 6 atoms): 12 to 38 s each on 4 vCPUs (AMD EPYC).", "ωB97X-D3(BJ) relaxations and vibrations, and single points in four functionals, in PySCF, 2 runs (6 atoms): 101 to 149 s each on 8 vCPUs (AMD EPYC).", "ωB97X-D3(BJ) relaxations and vibrations, and single points in four functionals, in PySCF, 2 runs (4 atoms): 14 to 30 s each on 4 vCPUs (AMD EPYC).", "search for a reaction's path, with the learned potential OrbMol-v2 (10 atoms): 159 s on 16 vCPUs (Intel Xeon).", "ωB97X-D3(BJ) single points along a path, in PySCF, 2 runs (10 atoms): 213 to 242 s each on 8 vCPUs (Intel Xeon).", "ωB97X-D3(BJ) relaxation of a complex, its vibrations, and single points in four functionals, in PySCF (10 atoms): 549 s on 8 vCPUs (AMD EPYC).", "CCSD(T) in a triple-zeta basis, and MP2 in that and a quadruple-zeta one, in PySCF, 2 runs (6 atoms): 172 to 641 s each on 8 vCPUs (AMD EPYC).", "CCSD(T) in a triple-zeta basis, and MP2 in that and a quadruple-zeta one, in PySCF, 2 runs (4 atoms): 5 to 11 s each on 4 vCPUs (AMD EPYC)."]}